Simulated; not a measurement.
{"formula": "Sr5Sb4", "space_group": "Cmce", "property": "band gap", "method": {"name": "HSE06, without phonons or spin–orbit coupling, but for the values that name the coupling", "program": "dft"}, "notes": ["HSE06's band edges were sought on its k-mesh, at points where the ground state's bands lie at or near their edges, and where its own levels pointed to a narrower gap. So a place that symmetry doesn't fix is usually taken from those bands, and is only rough.", "The change that spin–orbit coupling makes to the gap is from HSE06 made self-consistent with it.", "Coordinates of k are in the reciprocal axes of the conventional cell."], "structure": {"cell": {"a": 17.02, "b": 8.624, "c": 8.646}, "sites": [["Sr", "4a", 0, 0, 0], ["Sr", "16g", 0.1462, 0.1689, 0.3351], ["Sb", "8d", 0.1981, 0, 0], ["Sb", "8f", 0, 0.1181, 0.6183]], "relaxed_in": "r²SCAN+rVV10", "starting_structure": "a guess, made by putting other elements into another crystal's structure, and relaxing or resizing it with learned potentials"}, "values": {"band_gap_eV": 0.57, "gap_type": "indirect", "valence_top_at": "zone-boundary point k = (1, 0, 0)", "conduction_bottom_at": "near k = (0, 0, 0.46)", "least_direct_gap_eV": 0.98, "least_direct_gap_at": "near k = (0, 0.4, 0.01)", "band_gap_with_spin_orbit_eV": 0.55, "least_direct_gap_with_spin_orbit_eV": 0.88}, "ground_state": {"method": "r²SCAN+rVV10", "program": "dft", "energy_above_hull_meV_per_atom": 0, "band_gap_eV": 0.29, "band_gap_with_spin_orbit_eV": 0.28, "magnetic_order": "none"}, "notes_on_the_results": {"on_the_method": {"known_error": "In our tests on 27 semiconductors to which it gave under 1 eV, HSE06 missed the measured gap by 0.2 eV on average."}}, "run_times": {"this_property": ["HSE06 single point with band energies, 4 runs (18 atoms, 36 k-points): from 41 s (bands at 7 k-points) to 85 s (bands at 17 k-points) on 32 vCPUs (AMD EPYC), summing to 4.4 min.", "HSE06 single point with band energies (18 atoms, 6 k-points, bands at 3 k-points): 24 s on 16 vCPUs (AMD EPYC).", "HSE06+SOC single point with band energies (18 atoms, 6 k-points, bands at 3 k-points): 2.6 min on 32 vCPUs (AMD EPYC).", "Together these used 3.8 vCPU-hours."]}}